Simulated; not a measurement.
{"formula": "Tl2CdP2O7", "space_group": "C2/c", "property": "Bader charges", "method": {"name": "r²SCAN, with Bader's analysis of the density", "program": "our DFT code", "known_error": "In our tests on over 100 crystals, our DFT code's and VASP's mean charges of an element differed by 0.01 e in the median, and by about 0.3 e at most, in perchlorates, where our DFT code's match a calculation with all the electrons."}, "notes": ["Sites are numbered by element in the order of the structure's list, and are given only where an element's atoms differ by 0.05 e or more.", "A Bader charge is not an oxidation state: in a salt it's usually smaller, and in an alloy it also counts how the atoms share the space.", "Our own script averages the atoms' charges, and gives any maximum of the density on a bond between two like atoms of a non-metal or metalloid to those atoms.", "The values leave out spin–orbit coupling.", "The remaining notes are on the crystal's structure and ground state.", "The gap in r²SCAN is typically 20 to 30% too narrow, by our tests.", "With spin–orbit coupling a gap in r²SCAN is usually too narrow, so it needn't be nearer the real one than the gap without."], "values": {"mean_charges_e": {"Tl": 0.82, "Cd": 1.49, "P": 3.85, "O": -1.55}, "charges_of_unlike_sites_e": {"O1": -1.62, "O2": -1.53, "O3": -1.53, "O4": -1.54}, "mean_basin_volumes_Å3": {"Tl": 26.5, "Cd": 14.3, "P": 2.8, "O": 14.7}}, "structure": {"cell": {"a": 10.037, "b": 5.699, "c": 12.817, "beta": 106.27}, "sites": [["Tl", "8f", 0.1469, 0.2192, 0.6659], ["Cd", "4c", 0.25, 0.25, 0], ["P", "8f", 0.033, 0.2832, 0.3724], ["O", "4e", 0, 0.1755, 0.25], ["O", "8f", 0.1088, 0.4852, 0.871], ["O", "8f", 0.109, 0.3203, 0.1087], ["O", "8f", 0.1188, 0.0926, 0.4421]], "relaxed_in": "r²SCAN", "starting_structure": "a guess, made by putting other elements into another crystal's structure, and relaxing or resizing it with learned potentials"}, "ground_state": {"method": "r²SCAN", "program": "our DFT code", "energy_above_hull_meV_per_atom": 0, "magnetic_order": "none"}, "run_times": {"this_property": ["Our DFT code, r²SCAN single point with Bader charges (24 atoms, 120 k-points): 22 s on 16 vCPUs (Intel Xeon)."]}}